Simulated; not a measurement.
{"material": "R3m GeTe(11-20) on Pca2₁ ZrO₂(110)", "family": "junctions of semiconductors and insulators", "design": {"substrate": "ZrO2 Pca2_1", "film": "GeTe", "fit": 1}, "method": "One abrupt interface between two stoichiometric slabs in vacuum, at 0 K, with the film strained to the substrate. Indices are on the axes of each space group's standard setting. Each crystal was relaxed beforehand in r²SCAN+rVV10 in VASP. The learned potential PET-MAD ranked its faces and endings, and with D3 chose the arrangement, and but for magnetic metals and some other magnets set the film's thinning and inner displacements and each slab's far face, which DFT holds as they are. r²SCAN+rVV10 in our DFT code (PAW, 480 eV, dipole correction) relaxed up to 6 Å on each side of the interface, and the same atoms of each slab alone, for up to three pairs of endings. The values are those of the pair with the highest work of separation less the cost of its two cuts, which is the potential's less what the bare slabs gain in DFT. Band edges are those of the unstrained bulk crystals in HSE06, plus any spin–orbit shift, lined up by the atoms' potentials in each slab's middle, and followed to the interface along any field there. The spin–orbit shifts of GeTe are HSE06's own, on that build. They're how far the whole zone's edges move, against the mean potential, when the coupling is turned on. The spin–orbit shifts of ZrO₂ are from r²SCAN in VASP.", "check_against_measurements": {"summary": "The valence offsets were compared with published measurements on 103 pairs, whatever face was measured, and the conduction offsets on 40, many of them derived from measured gaps. They were 0.91 and 0.93 eV off (root mean square). Half of the valence offsets were within 0.38 eV, but 19 missed by over 1 eV, and the worst by 3.9 eV. Sorted afterwards, those with a face that is said to be made neutral by a partly filled plane, or with a warning of a field, did no better than predicting no change, and those with a gap of over 6 eV were about 1.2 eV off. The work and the dipole are unchecked. About a fifth of the library was added after this comparison: most of its magnets, ordered alloys and semimetals, every crystal of over 24 atoms, and those with Pr, Nd or a noble gas.", "properties": {"valence offset": {"bar": "missed, with a mean error in a change of 0.92 eV, against a bar of 0.35 and 1.76 for predicting no change", "least_change_taken_as_resolved": "0.95 eV"}, "conduction offset": {"bar": "missed, with a mean error in a change of 0.70 eV, against a bar of 0.35 and 1.42 for predicting no change", "least_change_taken_as_resolved": "0.95 eV"}}}, "known_limit": "Our DFT code often warns that a k-mesh, which is shifted off Γ, lacks the crystal's symmetry. For 107 bulk crystals with that warning, the HSE06 gaps were within 0.1 eV of VASP's. Its effect on the slabs is untested.", "warnings": ["Nothing tests how far the two crystals would react in time, or whether this interface could be grown. Other faces, endings or oxygen contents can give very different values."], "caution": "Some of these results are doubtful; see the notes after them.", "substrate": {"formula": "ZrO2", "space_group": "Pca2_1", "lattice_lengths_A": [5.272, 5.064, 5.085], "face": "(110)", "cells_in_the_ending": 1, "outer_planes_before_relaxing": "ZrO₃, Zr at 0.4 Å, O at 0.9 Å, O at 1.3 Å", "on_the_relaxed_bare_face": "each element's outermost atom lies at a depth of 0.0 Å for O and 0.4 Å for Zr", "hse06_gap_eV": 5.5, "r2scan_rvv10_gap_without_spin_orbit_coupling_eV": 4.39, "spin_orbit_coupling_included": true, "bare_ionisation_energy_eV": 6.95, "bare_electron_affinity_eV": 1.45}, "film": {"formula": "GeTe", "space_group": "R3m", "lattice_lengths_A": [4.177, 4.177, 10.751], "face": "(11-20)", "cells_in_the_ending": 1, "outer_planes_before_relaxing": "GeTe, GeTe at 2.1 Å", "on_the_relaxed_bare_face": "each element's outermost atom lies at a depth of 0.0 Å for Te and 0.3 Å for Ge", "note": "The lattice lengths are the unstrained crystal's, and the bare levels the strained film's.", "hse06_gap_eV": 0.6, "r2scan_rvv10_gap_without_spin_orbit_coupling_eV": 0.55, "spin_orbit_coupling_included": true, "bare_ionisation_energy_eV": 4.62, "bare_electron_affinity_eV": 4.02}, "fit": "3 cells of GeTe(11-20) on 2 of ZrO₂(110), with [1-102] along [1-10], in 74.3 Å² and 186 atoms; the film is strained by −0.3% and −4.1% in the plane and +1.5% along its normal", "values": {"valence_offset_eV": 4.08, "conduction_offset_eV": -0.82, "work_of_separation_J_per_m2": 0.76, "shortest_distance_across_A": 1.89, "interface_dipole_eV": 1.74, "alignment": "straddling (type I), with the lower conduction edge in GeTe and the higher valence edge in GeTe"}, "standard_errors": {}, "definitions": {"valence_offset_eV": "The film's valence edge less the substrate's.", "conduction_offset_eV": "The film's conduction edge less the substrate's.", "work_of_separation_J_per_m2": "The energy to part the interface into two relaxed slabs, with the film still strained.", "shortest_distance_across_A": "The shortest distance between an atom of the substrate and one of the film.", "interface_dipole_eV": "How far joining raises the film's levels against the substrate's, from where a common vacuum level puts them."}, "search": ["the learned potential PET-MAD, with D3's dispersion, relaxed 64 placings of 2 pairs of endings, and has a work of separation of 0.92 J/m² for this one", "ZrO₂ ends, before relaxing and in one cell of its face, in ZrO₃, Zr at 0.4 Å, O at 0.9 Å, O at 1.3 Å", "GeTe ends, before relaxing and in one cell of its face, in GeTe, GeTe at 2.1 Å"], "other_endings": ["in the same DFT with ZrO₂ ending in O, Zr₂O at 0.6 Å, O₂ at 0.9 Å, ZrO₃ at 2.4 Å, which ranks 0.04 J/m² behind: valence offset +3.52 eV, conduction offset −1.38 eV, dipole +1.09 eV and work of separation 0.86 J/m², with a bare ionisation energy of 7.05 eV for ZrO₂ and Ge–O nearest across (its joined cell's furthest atom, of Ge, moved 1.38 Å; less sure, for a rearranged joined cell and the start of a reaction or of mixing)"], "bonding": "shortest distance across 1.89 Å (Ge–O, the film's atom first); contacts within 1.17 times their covalent radii and 0.7 Å of both atoms' shortest: Ge–O 4.0 per nm² at 1.89–2.00 Å, Te–Zr 4.0 per nm² at 2.93–3.42 Å, Ge–Zr 1.3 per nm² at 3.01 Å", "structure": {"cell_A": [[0.0, 7.31, 0.0], [-10.171, 0.0, 0.0], [0.0, 0.0, 53.76]], "symbols": "O O O Zr Zr O O Zr Zr O O O O O O Zr Zr O O Zr Zr O O O O O O Zr Zr O O Zr Zr O O O O O O Zr Zr O O Zr Zr O O O O O O Zr Zr O O Zr Zr O O O O O O Zr Zr O O Zr Zr O O O O O O Zr Zr O O Zr Zr O O O O O O Zr Zr O O Zr Zr O O O O O O Zr Zr O O Zr Zr O O O O O O Zr Zr O O Zr Zr O O O Ge Te Ge Te Ge Te Ge Te Ge Te Ge Te Ge Te Ge Te Ge Te Ge Te Ge Te Ge Te Ge Te Ge Te Ge Te Ge Te Ge Te Ge Te Ge Te Ge Te Ge Te Ge Te Ge Te Ge Te Ge Te Ge Te Ge Te Ge Te Ge Te Ge Te Ge Te Ge Te Ge Te", "substrate_atoms": 120, "positions_from_the_learned_potential_A": [[-3.87, 3.36, 6.74], [-1.64, 0.46, 6.77], [-1.23, 3.26, 6.95], [-5.05, 4.95, 7.19], [-5.15, 1.58, 7.22], [-4.23, 6.87, 7.28], [-1.77, 5.37, 8.1], [-2.53, 3.38, 8.53], [-2.52, 7.21, 8.54], [-3.81, 1.69, 8.85], [-4.31, 4.56, 8.96], [-1.24, 1.62, 8.97], [-3.82, 6.86, 10.35], [-1.82, 3.97, 10.39], [-1.27, 6.76, 10.51], [-5.06, 1.26, 10.66], [-5.1, 5.09, 10.8], [-4.37, 3.1, 11.26], [-1.83, 1.59, 11.71], [-2.53, 6.93, 12.22], [-2.53, 3.4, 12.35], [-3.81, 5.25, 12.47], [-4.38, 0.7, 12.57], [-1.27, 5.11, 12.6], [-3.81, 3.08, 14.02], [-1.83, 0.18, 14.05], [-1.27, 2.94, 14.15], [-5.08, 4.8, 14.27], [-5.08, 1.26, 14.4], [-4.38, 6.6, 14.91], [-1.83, 5.1, 15.36], [-2.53, 3.13, 15.87], [-2.53, 6.9, 16.0], [-3.81, 1.45, 16.13], [-4.38, 4.2, 16.22], [-1.27, 1.31, 16.25], [-3.81, 6.58, 17.67], [-1.83, 3.69, 17.7], [-1.27, 6.45, 17.8], [-5.08, 0.99, 17.93], [-5.08, 4.77, 18.05], [-4.38, 2.8, 18.56], [-1.83, 1.28, 19.03], [-2.55, 6.6, 19.47], [-2.54, 3.09, 19.58], [-3.82, 4.94, 19.81], [-4.37, 0.38, 19.88], [-1.28, 4.82, 19.89], [-3.79, 2.7, 21.29], [-1.74, 7.09, 21.3], [-1.27, 2.71, 21.37], [-5.06, 4.48, 21.69], [-5.12, 0.94, 21.66], [-4.31, 6.34, 22.23], [-1.69, 4.79, 22.83], [-2.59, 2.86, 23.03], [-2.5, 6.71, 23.16], [-3.87, 1.17, 23.46], [-4.22, 3.92, 23.43], [-1.37, 1.08, 23.43], [-8.96, 3.36, 6.74], [-6.73, 0.46, 6.77], [-6.32, 3.26, 6.95], [-10.13, 4.95, 7.19], [-0.07, 1.58, 7.22], [-9.32, 6.87, 7.28], [-6.86, 5.37, 8.1], [-7.62, 3.38, 8.53], [-7.6, 7.21, 8.54], [-8.89, 1.69, 8.85], [-9.4, 4.56, 8.96], [-6.33, 1.62, 8.97], [-8.91, 6.86, 10.35], [-6.91, 3.97, 10.39], [-6.36, 6.76, 10.51], [-10.14, 1.26, 10.66], [-0.02, 5.09, 10.8], [-9.46, 3.1, 11.26], [-6.92, 1.59, 11.71], [-7.62, 6.93, 12.22], [-7.62, 3.4, 12.35], [-8.9, 5.25, 12.47], [-9.46, 0.7, 12.57], [-6.36, 5.11, 12.6], [-8.9, 3.08, 14.02], [-6.92, 0.18, 14.05], [-6.36, 2.94, 14.15], [-10.16, 4.8, 14.27], [-10.16, 1.26, 14.4], [-9.46, 6.6, 14.91], [-6.92, 5.1, 15.36], [-7.62, 3.13, 15.87], [-7.62, 6.9, 16.0], [-8.9, 1.45, 16.13], [-9.46, 4.2, 16.22], [-6.36, 1.31, 16.25], [-8.9, 6.58, 17.67], [-6.92, 3.69, 17.7], [-6.36, 6.45, 17.8], [-10.16, 0.99, 17.93], [-10.16, 4.77, 18.05], [-9.46, 2.8, 18.56], [-6.87, 1.31, 19.09], [-7.61, 6.63, 19.49], [-7.62, 3.13, 19.65], [-8.92, 5.0, 19.76], [-9.39, 0.46, 19.91], [-6.38, 4.81, 19.93], [-8.89, 2.99, 21.41], [-6.88, 7.11, 21.39], [-6.37, 2.65, 21.52], [-0.05, 4.56, 21.53], [-0.02, 1.04, 21.69], [-9.48, 6.28, 22.29], [-6.85, 4.82, 22.85], [-7.61, 2.84, 23.24], [-7.73, 6.64, 23.22], [-8.77, 1.18, 23.11], [-9.25, 3.9, 23.95], [-6.37, 0.92, 23.64], [-4.32, 0.85, 46.74], [-2.49, 5.51, 47.02], [-4.23, 4.44, 45.11], [-5.9, 6.73, 44.89], [-4.25, 0.94, 42.61], [-2.48, 5.55, 42.7], [-4.15, 4.58, 40.63], [-5.87, 6.75, 40.64], [-4.15, 0.92, 38.51], [-2.48, 5.53, 38.52], [-4.15, 4.58, 36.4], [-5.87, 6.75, 36.41], [-4.15, 0.92, 34.28], [-2.48, 5.53, 34.29], [-4.15, 4.58, 32.16], [-5.87, 6.75, 32.17], [-4.11, 1.01, 30.0], [-2.52, 5.55, 30.08], [-4.13, 4.6, 27.86], [-5.92, 6.8, 28.03], [-5.01, 0.81, 25.01], [-2.38, 5.69, 25.95], [-0.93, 3.29, 46.74], [-9.27, 0.63, 47.02], [-0.84, 6.88, 45.11], [-2.51, 1.86, 44.89], [-0.86, 3.37, 42.61], [-9.27, 0.67, 42.7], [-0.76, 7.01, 40.63], [-2.48, 1.88, 40.64], [-0.76, 3.36, 38.51], [-9.26, 0.66, 38.52], [-0.76, 7.01, 36.4], [-2.48, 1.88, 36.41], [-0.76, 3.36, 34.28], [-9.26, 0.66, 34.29], [-0.76, 7.01, 32.16], [-2.48, 1.88, 32.17], [-0.96, 3.25, 29.96], [-9.24, 0.71, 30.17], [-0.87, 7.04, 27.93], [-2.53, 1.96, 27.92], [-0.3, 3.45, 25.27], [-9.32, 0.72, 26.03], [-7.71, 5.73, 46.74], [-5.88, 3.07, 47.02], [-7.62, 2.0, 45.11], [-9.29, 4.3, 44.89], [-7.64, 5.81, 42.61], [-5.88, 3.11, 42.7], [-7.54, 2.14, 40.63], [-9.26, 4.31, 40.64], [-7.54, 5.8, 38.51], [-5.87, 3.1, 38.52], [-7.54, 2.14, 36.4], [-9.26, 4.31, 36.41], [-7.54, 5.8, 34.28], [-5.87, 3.1, 34.29], [-7.54, 2.14, 32.16], [-9.26, 4.31, 32.17], [-7.56, 5.81, 30.12], [-5.86, 3.15, 30.1], [-7.58, 2.07, 27.85], [-9.27, 4.35, 27.67], [-7.54, 5.85, 26.12], [-6.02, 3.23, 25.87]], "relaxed_positions_A": [[-3.87, 3.36, 6.74], [-1.64, 0.46, 6.77], [-1.23, 3.26, 6.95], [-5.05, 4.95, 7.19], [-5.15, 1.58, 7.22], [-4.23, 6.87, 7.28], [-1.77, 5.37, 8.1], [-2.53, 3.38, 8.53], [-2.52, 7.21, 8.54], [-3.81, 1.69, 8.85], [-4.31, 4.56, 8.96], [-1.24, 1.62, 8.97], [-3.82, 6.86, 10.35], [-1.82, 3.97, 10.39], [-1.27, 6.76, 10.51], [-5.06, 1.26, 10.66], [-5.1, 5.09, 10.8], [-4.37, 3.1, 11.26], [-1.83, 1.59, 11.71], [-2.53, 6.93, 12.22], [-2.53, 3.4, 12.35], [-3.81, 5.25, 12.47], [-4.38, 0.7, 12.57], [-1.27, 5.11, 12.6], [-3.81, 3.08, 14.02], [-1.83, 0.18, 14.05], [-1.27, 2.94, 14.15], [-5.08, 4.8, 14.27], [-5.08, 1.26, 14.4], [-4.38, 6.6, 14.91], [-1.83, 5.1, 15.36], [-2.53, 3.13, 15.87], [-2.53, 6.9, 16.0], [-3.81, 1.45, 16.13], [-4.38, 4.2, 16.22], [-1.27, 1.31, 16.25], [-3.81, 6.58, 17.67], [-1.83, 3.69, 17.7], [-1.27, 6.45, 17.8], [-5.08, 0.99, 17.93], [-5.08, 4.77, 18.05], [-4.38, 2.8, 18.56], [-1.83, 1.28, 19.02], [-2.55, 6.61, 19.5], [-2.54, 3.1, 19.62], [-3.81, 4.94, 19.79], [-4.38, 0.38, 19.88], [-1.27, 4.81, 19.89], [-3.79, 2.69, 21.29], [-1.74, 7.06, 21.3], [-1.27, 2.7, 21.38], [-5.07, 4.48, 21.71], [-5.12, 0.94, 21.7], [-4.29, 6.34, 22.22], [-1.7, 4.79, 22.81], [-2.58, 2.85, 23.07], [-2.5, 6.7, 23.2], [-3.86, 1.17, 23.47], [-4.22, 3.91, 23.42], [-1.35, 1.06, 23.42], [-8.96, 3.36, 6.74], [-6.73, 0.46, 6.77], [-6.32, 3.26, 6.95], [-10.13, 4.95, 7.19], [-0.07, 1.58, 7.22], [-9.32, 6.87, 7.28], [-6.86, 5.37, 8.1], [-7.62, 3.38, 8.53], [-7.6, 7.21, 8.54], [-8.89, 1.69, 8.85], [-9.4, 4.56, 8.96], [-6.33, 1.62, 8.97], [-8.91, 6.86, 10.35], [-6.91, 3.97, 10.39], [-6.36, 6.76, 10.51], [-10.14, 1.26, 10.66], [-0.02, 5.09, 10.8], [-9.46, 3.1, 11.26], [-6.92, 1.59, 11.71], [-7.62, 6.93, 12.22], [-7.62, 3.4, 12.35], [-8.9, 5.25, 12.47], [-9.46, 0.7, 12.57], [-6.36, 5.11, 12.6], [-8.9, 3.08, 14.02], [-6.92, 0.18, 14.05], [-6.36, 2.94, 14.15], [-10.16, 4.8, 14.27], [-10.16, 1.26, 14.4], [-9.46, 6.6, 14.91], [-6.92, 5.1, 15.36], [-7.62, 3.13, 15.87], [-7.62, 6.9, 16.0], [-8.9, 1.45, 16.13], [-9.46, 4.2, 16.22], [-6.36, 1.31, 16.25], [-8.9, 6.58, 17.67], [-6.92, 3.69, 17.7], [-6.36, 6.45, 17.8], [-10.16, 0.99, 17.93], [-10.16, 4.77, 18.05], [-9.46, 2.8, 18.56], [-6.88, 1.31, 19.07], [-7.61, 6.63, 19.52], [-7.63, 3.12, 19.68], [-8.91, 5.0, 19.75], [-9.4, 0.45, 19.89], [-6.36, 4.79, 19.92], [-8.9, 2.99, 21.38], [-6.87, 7.1, 21.38], [-6.37, 2.64, 21.53], [-0.04, 4.56, 21.56], [-0.02, 1.03, 21.7], [-9.47, 6.28, 22.28], [-6.85, 4.82, 22.83], [-7.61, 2.85, 23.26], [-7.74, 6.62, 23.27], [-8.75, 1.18, 23.07], [-9.27, 3.94, 23.87], [-6.36, 0.89, 23.63], [-4.33, 0.91, 46.74], [-2.49, 5.56, 47.02], [-4.23, 4.5, 45.12], [-5.9, 6.79, 44.9], [-4.26, 0.99, 42.62], [-2.49, 5.6, 42.7], [-4.16, 4.63, 40.64], [-5.87, 6.81, 40.65], [-4.16, 0.98, 38.52], [-2.48, 5.59, 38.53], [-4.16, 4.63, 36.4], [-5.87, 6.81, 36.41], [-4.16, 0.98, 34.28], [-2.48, 5.59, 34.29], [-4.16, 4.63, 32.16], [-5.87, 6.81, 32.18], [-4.09, 1.06, 30.0], [-2.49, 5.57, 30.06], [-4.1, 4.59, 27.93], [-5.88, 6.81, 28.1], [-5.03, 0.76, 25.04], [-2.32, 5.66, 25.94], [-0.94, 3.35, 46.74], [-9.27, 0.69, 47.02], [-0.84, 6.93, 45.12], [-2.51, 1.92, 44.9], [-0.87, 3.43, 42.62], [-9.27, 0.73, 42.7], [-0.77, 7.07, 40.64], [-2.48, 1.94, 40.65], [-0.77, 3.42, 38.52], [-9.26, 0.72, 38.53], [-0.77, 7.07, 36.4], [-2.48, 1.94, 36.41], [-0.77, 3.42, 34.28], [-9.26, 0.72, 34.29], [-0.77, 7.07, 32.16], [-2.48, 1.94, 32.18], [-0.93, 3.28, 30.05], [-9.24, 0.74, 30.16], [-0.85, 7.06, 27.96], [-2.51, 1.97, 27.89], [-0.31, 3.51, 25.25], [-9.28, 0.67, 26.0], [-7.72, 5.78, 46.74], [-5.88, 3.13, 47.02], [-7.62, 2.06, 45.12], [-9.29, 4.35, 44.9], [-7.65, 5.87, 42.62], [-5.88, 3.17, 42.7], [-7.55, 2.2, 40.64], [-9.26, 4.37, 40.65], [-7.55, 5.85, 38.52], [-5.87, 3.15, 38.53], [-7.55, 2.2, 36.4], [-9.26, 4.37, 36.41], [-7.55, 5.85, 34.28], [-5.87, 3.15, 34.29], [-7.55, 2.2, 32.16], [-9.26, 4.37, 32.18], [-7.57, 5.85, 30.17], [-5.85, 3.17, 30.05], [-7.51, 2.08, 27.81], [-9.25, 4.33, 27.61], [-7.51, 5.91, 26.19], [-5.95, 3.2, 25.82]], "largest_force_eV_per_A": 0.021}, "notes_on_the_results": {"warnings": ["The crystals have begun to react or mix, and the values include that. These atoms have lost at least half of their shortest bonds to their own crystal, and are bonded to the other: 1 Ge of GeTe (from Te to O).", "The comparison with measurements had no search of the whole zone, and took every spin–orbit shift from r²SCAN, so it doesn't test how the edges of GeTe are found here."]}, "run_times": ["structure search with the learned potential PET-MAD and D3 (186 atoms): 684 s on 16 vCPUs (AMD EPYC).", "r²SCAN+rVV10 potentials and edges of a bulk crystal in our DFT code, 2 runs (2 to 12 atoms): 8 to 11 s each on 16 vCPUs (AMD EPYC, Intel Xeon).", "HSE06 band edges of a bulk crystal in our DFT code, 2 runs (2 to 12 atoms): 8 to 11 s each on 16 vCPUs (AMD EPYC).", "r²SCAN+rVV10 relaxation of a slab in our DFT code, 5 runs (66 to 186 atoms): 49 to 977 s each on 16 vCPUs (AMD EPYC, Intel Xeon).", "r²SCAN+rVV10 single point of a slab in our DFT code, 5 runs (66 to 186 atoms): 48 to 292 s each on 16 vCPUs (AMD EPYC).", "HSE06 band edges of ZrO₂, at listed points and over the zone, in our DFT code (12 atoms): 14 s on 16 vCPUs (AMD EPYC).", "HSE06 band edges of GeTe, at listed points and over the zone, in our DFT code (2 atoms): 11 s on 16 vCPUs (AMD EPYC).", "HSE06 band edges of GeTe over the zone, without and with spin–orbit coupling, each started from r²SCAN, in our DFT code (2 atoms): 110 s on 16 vCPUs (Intel Xeon)."]}